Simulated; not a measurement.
{"property": "nucleation of a metal on a surface: a small cluster, flat against heaped", "metal": "Ag", "atoms": 3, "substrate": "monolayer h-BN", "series": ["Ag clusters on monolayer h-BN, by the number of atoms", "Clusters of 3 atoms on monolayer h-BN, by the metal", "Clusters of 3 Ag atoms, by the substrate"], "slab": "It's one free-standing layer. Its cell has 50 atoms.", "method": "Plane-wave PAW DFT, with a dipole correction, a 2×2 k-mesh and 0.03 eV of Gaussian smearing, from which the energies are extrapolated to none. r²SCAN+rVV10 (cutoff 510 eV) chose the structures. PBEsol (510 eV) and rev-vdW-DF2 (510 eV) relaxed those again wherever they give a value, with no wider search. Each of these has its own lattice constant. In the DFT code each final energy had a search for lower electronic states with collinear spins, which doesn't try every magnetic order. There is no spin–orbit, zero-point or thermal term, and no vibrations were calculated. The free atom is in each method's lowest state, which needn't be the real atom's.", "search": "The learned potentials PET-MAD-S v1.6.0 and PET-OMat-S v1.0.0 (with D3) and a third one relaxed 370 random, grown and altered starts, and any that split or came within 4.3 Å of its periodic image was dropped. r²SCAN+rVV10 at 450 eV on a 1×1 k-mesh shifted off Γ began to relax 17 of their low structures, and went on with 8, of which 4 had the full settings. A potential also chose some of the relaxations' steps, but every structure here ends on DFT's own forces (at most 0.06 eV/Å, or 0.08 in the other relaxed methods).", "definitions": "A cluster is heaped if an atom sits on top of others, or stands over 1.2 Å above one and clearly further from the slab, so an upright one counts. Any other is called flat, and can be tilted, puckered or even three-dimensional. Either may be a saddle. One under which a bond of the slab has parted counts apart, as reacted. Reactions, alloying and defects weren't searched for. But for their difference, the energies are of the lower of flat and heaped, and a positive binding is a gain.", "known_errors": "This method missed our own marks against measurements. In r²SCAN+rVV10, dimers' binding on metals had a median error of 47% (0.09 eV; always guessing the measured median gives 34%), too strong in 6 of 14, with the right sign in 10 of 11 changes over 0.1 eV. Lone atoms' binding, nearly all on metals, had a median error of 26% (0.53 eV; always guessing the measured median gives 15%), too strong in 21 of 26, with the right sign in 48 of 62 changes over 0.1 eV. Whether the flat cluster of six is the lower gave the observed wetting in 50 of 59 pairs, and wrongly said 'wets' in 9 and 'does not wet' in 0, while guessing that metals alone are wetted gets 50. No nitride, silica or passivated face was among these. A search of twice the effort from another seed, on 25 random pairs of this sort, ended over 0.1 eV lower for 8 of 129 structures and as much higher for 1 (by at most 1.2 eV, or 11% of that one's binding against free atoms). It found 6 forms that the first hadn't, and missed 3. With a denser mesh (and a metal one layer thicker) or a wider sheet, the binding per atom of 12 clusters of four against free atoms moved by at most 0.09 eV (2%). Heaped less flat moved by at most 0.11 eV (10% of its mean size), but for one case whose new search missed the lowest heap, by 2.0 eV.", "energies_eV": {"binding per atom, against lone adatoms": {"r²SCAN+rVV10": 0.93, "PBEsol": 1.07, "rev-vdW-DF2": 0.9}, "binding of the last atom, against a lone adatom": {"r²SCAN+rVV10": 1.01, "PBEsol": 1.1, "rev-vdW-DF2": 0.86}, "energy per atom over the bulk metal": {"r²SCAN+rVV10": 1.95, "PBEsol": 1.89, "rev-vdW-DF2": 1.68}, "binding per atom, against free atoms": {"r²SCAN+rVV10": 1.22, "PBEsol": 1.2, "rev-vdW-DF2": 1.09}}, "agreement_on_the_sign": {"binding per atom, against lone adatoms": "all 3 methods agree"}, "forms_not_found": {"flat": "Of the flat structures that r²SCAN+rVV10 followed, 8 became heaped."}, "structures_in_r²SCAN+rVV10": {"surface_cell_ang": [[12.5, 0.0], [6.25, 10.82]], "heaped": {"shape": "planar", "raised_atoms": 1, "distances_between_neighbours_ang": [2.56, 2.68, 2.76], "each_atom's_nearest_in_the_slab_ang": ["N 2.39", "N 4.95", "B 3.61"], "heights_over_the_clean_slab's_highest_atom_but_H_ang": [2.45, 5.01, 3.57], "largest_move_of_a_slab_atom_but_H_ang": 0.06, "bader_charge_e": -0.03, "atoms'_Hirshfeld_moments_muB": [0.1, 0.3, 0.5], "moment_of_the_cell_muB": 1.0, "highest_filled_and_lowest_empty_level_on_the_mesh_from_the_vacuum_eV": [-3.67, -2.76], "binding_within_the_cluster_lifted_off_and_frozen_eV": 2.87, "binding_of_that_frozen_cluster_to_the_slab_eV": 0.8, "distance_to_its_periodic_image_ang": 10.5, "atoms_from_its_middle_ang": ["Ag 0.00 0.84 -1.23", "Ag 0.02 0.76 1.33", "Ag -0.02 -1.60 -0.11"], "nearest_slab_atoms_ang": ["N 0.00 1.01 -3.61", "B 1.26 0.28 -3.67", "B -1.26 0.28 -3.67", "B 0.00 2.47 -3.64"]}}, "lone_adatom": {"binding_against_the_free_atom_eV": {"r²SCAN+rVV10": 0.29, "PBEsol": 0.13, "rev-vdW-DF2": 0.19}, "in_r²SCAN+rVV10": {"each_atom's_nearest_in_the_slab_ang": ["N 2.71, B 2.98, B 3.06"], "heights_over_the_clean_slab's_highest_atom_but_H_ang": [2.68], "largest_move_of_a_slab_atom_but_H_ang": 0.02, "bader_charge_e": 0.0, "atoms'_Hirshfeld_moments_muB": [0.8], "moment_of_the_cell_muB": 1.0, "highest_filled_and_lowest_empty_level_on_the_mesh_from_the_vacuum_eV": [-4.57, -3.28]}}, "free_atom's_unpaired_electrons": {"r²SCAN+rVV10": 1.0, "PBEsol": 1.0, "rev-vdW-DF2": 1.0, "HSE06+D3(BJ)": 1.0}, "bulk_metal_cohesive_energy_eV": {"r²SCAN+rVV10": 3.17, "PBEsol": 3.09, "rev-vdW-DF2": 2.77}, "clean_slab_in_r²SCAN+rVV10": {"band_edges_from_the_vacuum_on_a_3x3_mesh_through_Gamma_eV": [-6.04, -0.84]}, "other_runs": "Those of the lone adatom, the clean slab and the other references are in this pair's record of two atoms, and each smaller cluster's in its own.", "run_times": ["relaxations with a learned potential, and not DFT, 3 runs (53 atoms): 1 to 9 s each on one shared H100.", "search for a cluster's structures on the learned potential PET-MAD-S v1.6.0 (53 atoms): 170 s on 8 vCPUs (Intel Xeon).", "search for a cluster's structures on the learned potential PET-OMat-S v1.0.0 (53 atoms): 229 s on 8 vCPUs (AMD EPYC).", "r²SCAN+rVV10 points of a first look at a cluster (first steps chosen on PET-MAD-S v1.6.0, corrected to them), in the DFT code, 7 runs (53 atoms): 37 to 52 s each on 8 vCPUs (AMD EPYC).", "r²SCAN+rVV10 points of a first look at a cluster (first steps chosen on PET-OMat-S v1.0.0, corrected to them), in the DFT code, 5 runs (53 atoms): 36 to 79 s each on 8 vCPUs (AMD EPYC).", "r²SCAN+rVV10 points of a first look at a cluster, in the DFT code, 5 runs (53 atoms): 30 to 38 s each on 8 vCPUs (AMD EPYC).", "r²SCAN+rVV10 points that relax a cluster (first steps chosen on PET-MAD-S v1.6.0, corrected to them), in the DFT code, 3 runs (53 atoms): 44 to 305 s each on 8 vCPUs (AMD EPYC, Intel Xeon).", "r²SCAN+rVV10 points that relax a cluster (first steps chosen on PET-OMat-S v1.0.0, corrected to them), in the DFT code (53 atoms): 51 s on 8 vCPUs (AMD EPYC).", "r²SCAN+rVV10 points that relax a cluster, in the DFT code (53 atoms): 159 s on 8 vCPUs (AMD EPYC).", "r²SCAN+rVV10 points that relax a cluster, with the search for lower states (first steps chosen on PET-MAD-S v1.6.0, corrected to them), in the DFT code (53 atoms): 99 s on 16 vCPUs (AMD EPYC).", "r²SCAN+rVV10 points that relax a cluster, with the search for lower states (first steps chosen on PET-OMat-S v1.0.0, corrected to them), in the DFT code (53 atoms): 197 s on 16 vCPUs (AMD EPYC).", "r²SCAN+rVV10 points that relax a cluster, with the search for lower states, in the DFT code, 2 runs (53 atoms): 80 to 92 s each on 16 vCPUs (AMD EPYC).", "PBEsol points that relax a cluster, with the search for lower states, in the DFT code (53 atoms): 226 s on 16 vCPUs (Intel Xeon).", "rev-vdW-DF2 points that relax a cluster, with the search for lower states, in the DFT code (53 atoms): 118 s on 16 vCPUs (Intel Xeon).", "r²SCAN+rVV10 single points of a cluster lifted off its slab, with the search for lower states, in the DFT code (3 atoms): 36 s on 8 vCPUs (AMD EPYC)."]}